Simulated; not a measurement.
{"material": "Pm-3m HfRu(110) on P-3m1 ZrS₂(0001)", "family": "metals on semiconductors and insulators", "design": {"substrate": "ZrS2", "film": "HfRu", "fit": 1}, "method": "One abrupt interface between two stoichiometric slabs in vacuum, at 0 K, with the film strained to the substrate. Indices are on the axes of each space group's standard setting. Each crystal was relaxed beforehand in r²SCAN+rVV10 in VASP. The learned potential PET-MAD ranked its faces and endings, and with D3 chose the arrangement, and but for magnetic metals and some other magnets set the film's thinning and inner displacements and each slab's far face, which DFT holds as they are. r²SCAN+rVV10 in our DFT code (PAW, 480 eV, dipole correction) relaxed up to 6 Å on each side of the interface, and the same atoms of each slab alone, for up to three pairs of endings. The values are those of the pair with the highest work of separation less the cost of its two cuts, which is the potential's less what the bare slabs gain in DFT. Band edges are those of the unstrained bulk crystals in HSE06, plus any spin–orbit shift from r²SCAN in VASP, lined up by the atoms' potentials in each slab's middle, and followed to the interface along any field there.", "check_against_measurements": {"summary": "The barriers were compared with published measurements on 249 pairs, whatever face was measured and with a pair's two barriers related by its measured gap, and were 0.45 eV off for electrons and 0.53 for holes (root mean square), with the largest misses on wide gaps. Their differences between two substrates under one metal beat predicting none, though for electrons only narrowly without the gaps of over 5 eV, but those between two metals on one substrate didn't: they were 0.44 eV off against 0.38, though 70% of those measured at 0.2 eV or more had the right sign. The works were compared with those of 62 pairs, mostly from liquid drops on ceramics or glass and then raised by 28% (the median by which the solid metals' calculated surface energies exceed their liquids' measured surface tensions), and were 0.76 J/m² too high on average, most of all on nitrides, SiC and diamond, and their differences were worse than predicting none (1.04 against 0.54 J/m²). The dipole is unchecked. Where two metals' barriers were calculated to differ by 0.65 eV or more, the measured difference was typically a third of that, so a ranking of metals is the calculation's, and may not hold in real contacts. The 25 electron barriers that were calculated at 0.6 eV or less, with 1.5 eV or more for holes, were 0.5 eV too low on average. About a fifth of the library was added after this comparison: most of its magnets, ordered alloys and semimetals, every crystal of over 24 atoms, and those with Pr, Nd or a noble gas. Eleven electron barriers with those metals, seven of them Cr's, were then 0.77 eV off, or 0.43 without Cr on BN, which was 2.2 eV too low. Three more were stopped unfinished.", "properties": {"electron barrier": {"bar": "missed, with an error in a change of substrate of 0.63 eV, against a bar of 0.40 and 1.31 for predicting no change", "least_change_taken_as_resolved": "0.65 eV"}, "hole barrier": {"bar": "missed, with an error in a change of substrate of 0.80 eV, against a bar of 0.40 and 1.71 for predicting no change", "least_change_taken_as_resolved": "0.8 eV"}}, "failed": {"a barrier's change between two metals on one substrate": "an error of 0.44 eV, against a bar of 0.40 and 0.38 for predicting no change", "work of separation": "an error in a change of 1.04 J/m², against a bar of 0.45 and 0.54 for predicting no change"}}, "known_limit": "Against measurements of liquid metals on crystals with a gap, this method's works of separation did worse than predicting no change. They are those of ideal, clean faces, and can be many times the measured ones, above all on diamond, SiC and nitrides.", "warnings": ["Nothing tests how far the two crystals would react in time, or whether this interface could be grown. Other faces, endings or oxygen contents can give very different values."], "caution": "Some of these results are doubtful; see the notes after them.", "substrate": {"formula": "ZrS2", "space_group": "P-3m1", "lattice_lengths_A": [3.678, 3.678, 5.856], "face": "(0001)", "cells_in_the_ending": 1, "outer_planes_before_relaxing": "S, Zr at 1.4 Å, S at 2.9 Å", "on_the_relaxed_bare_face": "each element's outermost atom lies at a depth of 0.0 Å for S and 1.4 Å for Zr", "hse06_gap_eV": 1.67, "r2scan_rvv10_gap_without_spin_orbit_coupling_eV": 1.17, "spin_orbit_coupling_included": true, "bare_ionisation_energy_eV": 6.84, "bare_electron_affinity_eV": 5.17}, "film": {"formula": "HfRu", "space_group": "Pm-3m", "lattice_lengths_A": [3.219, 3.219, 3.219], "face": "(110)", "cells_in_the_ending": 1, "outer_planes_before_relaxing": "HfRu, HfRu at 2.3 Å", "on_the_relaxed_bare_face": "each element's outermost atom lies at a depth of 0.0 Å for Hf and 0.2 Å for Ru", "note": "The lattice lengths are the unstrained crystal's, and the bare levels the strained film's.", "bare_work_function_eV": 4.49}, "fit": "4 cells of HfRu(110) on 5 of ZrS₂(0001), with [001] along [1-100], in 58.6 Å² and 108 atoms; the film is strained by +1.0% and −1.1% in the plane and −0.1% along its normal", "values": {"electron_barrier_eV": 0.2, "hole_barrier_eV": 1.47, "work_of_separation_J_per_m2": 2.15, "shortest_distance_across_A": 2.34, "interface_dipole_eV": -0.88}, "standard_errors": {"electron_barrier_eV": 0.2, "hole_barrier_eV": 0.2, "interface_dipole_eV": 0.2}, "definitions": {"electron_barrier_eV": "The substrate's conduction edge less the Fermi level.", "hole_barrier_eV": "The Fermi level less the substrate's valence edge.", "work_of_separation_J_per_m2": "The energy to part the interface into two relaxed slabs, with the film still strained.", "shortest_distance_across_A": "The shortest distance between an atom of the substrate and one of the film.", "interface_dipole_eV": "How far joining raises the film's levels against the substrate's, from where a common vacuum level puts them.", "standard_errors": "Rough allowances for tied endings, a field in a slab, charge in r²SCAN's bands or a semimetal's gap on the k-mesh. They aren't statistical, and leave out the method's own error."}, "search": ["the learned potential PET-MAD, with D3's dispersion, relaxed 32 placings, and has a work of separation of 2.38 J/m² for this one", "ZrS₂ ends, before relaxing and in one cell of its face, in S, Zr at 1.4 Å, S at 2.9 Å", "HfRu ends, before relaxing and in one cell of its face, in HfRu, HfRu at 2.3 Å"], "other_endings": [], "bonding": "shortest distance across 2.34 Å (Ru–S, the film's atom first); contacts within 1.17 times their covalent radii and 0.7 Å of both atoms' shortest: Ru–S 8.5 per nm² at 2.34–2.63 Å, Hf–S 13.7 per nm² at 2.60–2.70 Å", "structure": {"cell_A": [[0.0, 6.37, 0.0], [-9.195, -3.185, 0.0], [0.0, 0.0, 48.0]], "symbols": "S Zr S S Zr S S Zr S S Zr S S Zr S S Zr S S Zr S S Zr S S Zr S S Zr S S Zr S S Zr S S Zr S S Zr S S Zr S S Zr S S Zr S S Zr S S Zr S S Zr S Hf Ru Hf Ru Hf Ru Hf Ru Hf Ru Hf Ru Hf Ru Hf Ru Hf Ru Hf Ru Hf Ru Hf Ru Hf Ru Hf Ru Hf Ru Hf Ru Hf Ru Hf Ru Hf Ru Hf Ru Hf Ru Hf Ru Hf Ru Hf Ru", "substrate_atoms": 60, "positions_from_the_learned_potential_A": [[-5.52, 1.05, 7.1], [-7.36, -0.01, 8.54], [-7.36, 2.12, 9.97], [-5.52, 1.06, 12.89], [-7.36, -0.0, 14.33], [-7.36, 2.12, 15.77], [-5.52, 1.06, 18.75], [-7.36, -0.0, 20.19], [-7.36, 2.12, 21.63], [-5.51, 1.12, 24.37], [-7.3, 0.05, 25.79], [-7.06, 2.16, 27.43], [-1.84, 1.05, 7.1], [-3.68, -0.01, 8.54], [-3.68, 2.12, 9.97], [-1.84, 1.06, 12.89], [-3.68, -0.0, 14.33], [-3.68, 2.12, 15.77], [-1.84, 1.06, 18.75], [-3.68, -0.0, 20.19], [-3.68, 2.12, 21.63], [-1.7, 1.11, 24.73], [-3.73, 0.05, 25.79], [-3.95, 2.16, 27.43], [-3.68, 4.24, 7.1], [-5.52, 3.17, 8.54], [-5.52, -1.07, 9.97], [-3.68, 4.25, 12.89], [-5.52, 3.19, 14.33], [-5.52, -1.06, 15.77], [-3.68, 4.25, 18.75], [-5.52, 3.19, 20.19], [-5.52, -1.06, 21.63], [-3.47, 4.22, 24.56], [-5.51, 3.37, 25.66], [-5.51, -1.02, 27.3], [-7.36, -2.13, 7.1], [-0.0, 6.36, 8.54], [-0.0, 2.12, 9.97], [-7.36, -2.12, 12.89], [0.0, 0.0, 14.33], [0.0, 2.12, 15.77], [-7.36, -2.12, 18.75], [0.0, 0.0, 20.19], [0.0, 2.12, 21.63], [-7.54, -2.15, 24.55], [-0.06, 6.28, 26.3], [-8.92, -1.02, 27.59], [-0.0, 4.24, 7.1], [-1.84, 3.17, 8.54], [-1.84, 5.3, 9.97], [0.0, 4.25, 12.89], [-1.84, 3.19, 14.33], [-1.84, 5.31, 15.77], [0.0, 4.25, 18.75], [-1.84, 3.19, 20.19], [-1.84, 5.31, 21.63], [-0.12, 4.29, 24.73], [-1.76, 3.1, 26.31], [-2.1, 5.36, 27.59], [-5.51, 0.65, 40.9], [-7.81, -0.95, 40.68], [-7.81, 0.65, 38.62], [-5.51, -0.95, 38.57], [-5.51, 0.65, 36.29], [-7.81, -0.94, 36.29], [-7.81, 0.64, 34.02], [-5.51, -0.95, 34.03], [-5.51, 0.64, 31.73], [-7.8, -0.95, 31.71], [-7.82, 0.63, 29.37], [-5.51, -0.97, 29.6], [-0.91, 0.65, 40.9], [-3.21, -0.95, 40.68], [-3.21, 0.65, 38.62], [-0.91, 5.42, 38.57], [-0.91, 0.65, 36.29], [-3.21, -0.94, 36.29], [-3.21, 0.64, 34.03], [-0.91, 5.43, 34.02], [-0.91, 0.65, 31.74], [-3.22, -0.95, 31.71], [-3.2, 0.63, 29.38], [-0.87, 5.47, 29.59], [-5.51, 3.83, 40.9], [-7.81, 2.24, 40.68], [-7.81, -2.54, 38.62], [-5.51, 2.24, 38.57], [-5.51, 3.83, 36.29], [-7.81, 2.24, 36.29], [-7.81, -2.54, 34.03], [-5.51, 2.24, 34.02], [-5.51, 3.82, 31.74], [-7.8, 2.23, 31.7], [-7.81, -2.56, 29.39], [-5.51, 2.22, 29.56], [-0.91, 3.83, 40.9], [-3.21, 2.24, 40.68], [-3.21, 3.83, 38.62], [-0.91, 2.24, 38.57], [-0.91, 3.83, 36.29], [-3.21, 2.24, 36.29], [-3.21, 3.83, 34.03], [-0.92, 2.24, 34.02], [-0.91, 3.84, 31.74], [-3.22, 2.23, 31.7], [-3.21, 3.81, 29.39], [-0.95, 2.28, 29.59]], "relaxed_positions_A": [[-5.52, 1.05, 7.1], [-7.36, -0.01, 8.54], [-7.36, 2.12, 9.97], [-5.52, 1.06, 12.89], [-7.36, 0.0, 14.33], [-7.36, 2.12, 15.77], [-5.52, 1.06, 18.75], [-7.36, 0.0, 20.19], [-7.36, 2.12, 21.63], [-5.51, 1.1, 24.37], [-7.34, 0.13, 25.82], [-7.04, 2.14, 27.45], [-1.84, 1.05, 7.1], [-3.68, -0.01, 8.54], [-3.68, 2.12, 9.97], [-1.84, 1.06, 12.89], [-3.68, 0.0, 14.33], [-3.68, 2.12, 15.77], [-1.84, 1.06, 18.75], [-3.68, 0.0, 20.19], [-3.68, 2.12, 21.63], [-1.68, 1.09, 24.76], [-3.7, 0.11, 25.8], [-3.98, 2.14, 27.44], [-3.68, 4.24, 7.1], [-5.52, 3.17, 8.54], [-5.52, -1.07, 9.97], [-3.68, 4.25, 12.89], [-5.52, 3.19, 14.33], [-5.52, -1.06, 15.77], [-3.68, 4.25, 18.75], [-5.52, 3.19, 20.19], [-5.52, -1.06, 21.63], [-3.48, 4.24, 24.6], [-5.52, 3.36, 25.67], [-5.51, -1.05, 27.3], [-7.36, -2.13, 7.1], [-0.0, 6.36, 8.54], [-0.0, 2.12, 9.97], [-7.36, -2.12, 12.89], [0.0, 0.0, 14.33], [0.0, 2.12, 15.77], [-7.36, -2.12, 18.75], [0.0, 0.0, 20.19], [0.0, 2.12, 21.63], [-7.55, -2.12, 24.59], [-0.02, 6.26, 26.38], [-8.89, -1.0, 27.62], [-0.0, 4.24, 7.1], [-1.84, 3.17, 8.54], [-1.84, 5.3, 9.97], [0.0, 4.25, 12.89], [-1.84, 3.19, 14.33], [-1.84, 5.31, 15.77], [0.0, 4.25, 18.75], [-1.84, 3.19, 20.19], [-1.84, 5.31, 21.63], [-0.16, 4.27, 24.75], [-1.8, 3.08, 26.39], [-2.13, 5.38, 27.62], [-5.51, 0.64, 40.91], [-7.81, -0.96, 40.69], [-7.8, 0.64, 38.62], [-5.51, -0.96, 38.58], [-5.51, 0.64, 36.29], [-7.81, -0.95, 36.29], [-7.81, 0.64, 34.03], [-5.51, -0.96, 34.04], [-5.51, 0.64, 31.76], [-7.81, -0.96, 31.75], [-7.81, 0.63, 29.42], [-5.51, -0.97, 29.63], [-0.91, 0.64, 40.91], [-3.21, -0.96, 40.69], [-3.21, 0.64, 38.62], [-0.91, 5.41, 38.58], [-0.91, 0.64, 36.29], [-3.21, -0.95, 36.29], [-3.2, 0.64, 34.03], [-0.91, 5.42, 34.03], [-0.91, 0.64, 31.73], [-3.21, -0.96, 31.75], [-3.21, 0.63, 29.42], [-0.81, 5.45, 29.58], [-5.51, 3.82, 40.91], [-7.81, 2.23, 40.69], [-7.8, -2.55, 38.62], [-5.51, 2.23, 38.58], [-5.51, 3.82, 36.29], [-7.81, 2.23, 36.29], [-7.81, -2.55, 34.03], [-5.51, 2.23, 34.03], [-5.51, 3.82, 31.76], [-7.79, 2.23, 31.73], [-7.79, -2.56, 29.42], [-5.51, 2.22, 29.57], [-0.91, 3.82, 40.91], [-3.21, 2.23, 40.69], [-3.21, 3.82, 38.62], [-0.91, 2.23, 38.58], [-0.91, 3.82, 36.29], [-3.21, 2.23, 36.29], [-3.21, 3.82, 34.03], [-0.92, 2.23, 34.03], [-0.91, 3.82, 31.74], [-3.22, 2.23, 31.73], [-3.23, 3.81, 29.42], [-1.01, 2.26, 29.58]], "largest_force_eV_per_A": 0.051}, "notes_on_the_results": {"warnings": ["The Fermi level has reached r²SCAN's own conduction band, whose carriers hold it back, so the barriers are less sure. The edges are read just behind the relaxed atoms."]}, "run_times": ["structure search with the learned potential PET-MAD and D3 (108 atoms): 113 s on 16 vCPUs (AMD EPYC).", "r²SCAN+rVV10 potentials and edges of a bulk crystal in our DFT code (3 atoms): 11 s on 16 vCPUs (Intel Xeon).", "HSE06 band edges of a bulk crystal in our DFT code (3 atoms): 8 s on 16 vCPUs (AMD EPYC).", "r²SCAN+rVV10 relaxation of a slab in our DFT code, 3 runs (48 to 108 atoms): 28 to 398 s each on 16 vCPUs (Intel Xeon).", "r²SCAN+rVV10 single point of a slab in our DFT code, 3 runs (48 to 108 atoms): 47 to 316 s each on 16 vCPUs (Intel Xeon)."]}